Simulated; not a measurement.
{"formula": "Nb15Rh", "space_group": "Pm-3m", "property": "plasma frequency and Fermi velocity", "method": {"name": "r²SCAN", "program": "The DFT code and BoltzTraP2 26.3.1", "known_error": "In our tests on 28 metals, its plasma frequencies missed the measured ones by 13% in the median and were mostly too high, most of all in the magnets Fe and FeSn, at 1.7 and 2.6 times the measured."}, "notes": ["BoltzTraP2 interpolated the bands from 85 irreducible k-points. The sums over the Fermi surface are at 300 K, without spin–orbit coupling. The plasma frequency is Drude's, unscreened. All electrons are taken to have one mean free path λ, which isn't calculated. Correlations that make electrons heavier are left out."], "structure": {"cell": {"a": 6.563}, "sites": [["Nb", "1a", 0, 0, 0], ["Nb", "3c", 0, 0.5, 0.5], ["Nb", "3d", 0.5, 0, 0], ["Nb", "8g", 0.2516, 0.2516, 0.2516], ["Rh", "1b", 0.5, 0.5, 0.5]], "relaxed_in": "r²SCAN", "starting_structure": "a guess, made by putting other elements into another crystal's structure, and relaxing or resizing it with learned potentials"}, "values": {"plasma_frequency_eV": 6.61, "rms_fermi_velocity_1e5_m_per_s": 5.36, "resistivity_times_mean_free_path_1e-16_ohm_m2": 6.61}, "ground_state": {"method": "r²SCAN", "program": "dft", "energy_above_hull_meV_per_atom": 0, "magnetic_order": "none"}, "notes_on_the_results": {"notes": ["On their own k-mesh, these sums have 1.03 states per eV and atom at the Fermi level."]}, "run_times": {"this_property": ["r²SCAN single point with band energies (16 atoms, 256 k-points, bands at 19 k-points): 19 s on 4 vCPUs (AMD EPYC).", "r²SCAN single point with band energies, 4 runs (16 atoms, 256 k-points): from 8 s (bands at 40 k-points) to 44 s (bands at 320 k-points) on 16 vCPUs (AMD EPYC), summing to 1.8 min.", "BoltzTraP2, band interpolation and Boltzmann transport, 3 runs (16 atoms): from 6 s (16 bands, 40 irreducible k-points) to 7 s (17 bands, 85 irreducible k-points) on 4 vCPUs (AMD EPYC), summing to 20 s.", "Together these used 31 vCPU-minutes."]}}